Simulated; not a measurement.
{"title": "Ordered monolayers of R–NH₂ (R = phenyl) on bare RuO₂(110)", "method": "Plane-wave PAW DFT in VASP 6.6.1, at 0 K with no vibrations. rev-vdW-DF2 relaxed the structures, and r²SCAN+rVV10, optB88-vdW and BEEF-vdW are single points on those. The three vdW-DFs use VASP's recommended PAW datasets at 500 eV, and r²SCAN+rVV10 harder ones at 600 eV. The single points have real-space projectors, a dipole correction and on a metal a finer mesh of k-points than the relaxations. Smearing is Gaussian, of 0.15 eV on a metal and otherwise 0.03, and energies are extrapolated to none. At each density, rigid molecules with extended chains were packed from random starts, the learned potential PET-MAD-S with D3 relaxed and varied the best of those, and DFT relaxed the lowest few. The free molecule is the lowest of up to four conformers, with its chain extended. A second search on the potential began from the lowest arrangements of the heads and their protons that it had found with ethyl tails.", "known_errors": "This kind of calculation missed our marks against measured monolayers, each of which was compared at its measured density, or else at the one with the lowest energy per molecule. For 33 layers the change of work function was off by 0.5 to 0.6 eV (69 to 87%, by the functional), mostly too negative, which is about as poor as guessing one value. Only 8 of those were measured from a clean face, and there rev-vdW-DF2 was off by 0.4 eV (56%). The tilts of 22 were off by 23° (109%), mostly too large. The thicknesses of 13 were off by 18%, and the densities of 18 by 19%, both mostly too small. The energies are unchecked. A second, harder search of 55 random layers found a packing over 0.1 eV lower for 3 of them, by up to 0.3 eV (16%). It moved their changes of work function, which depend strongly on the packing, by about 0.14 eV (12%) on average, and by up to 1.6 eV. Finer k-points moved 16 layers' energies by at most 0.02 eV (0.3% on average). The layer is a perfect crystal with at most three molecules in its cell, on a flat face. So small a cell can space the heads unevenly, which overstates a layer's crowding. A real layer has disordered chains, domains and pinholes, and may rebuild the face, as thiolates do on Cu, Ag and Au by binding adatoms. The search started from the stated form of the head, with acidic protons free to move, so another form may be lower. No barrier to forming the layer, or to its falling apart, was calculated. The energies leave out the entropy that a gas loses on binding, and any solvent, so they don't by themselves say which density forms. ", "face": {"name": "bare RuO₂(110)", "made": "The slab was cut from the bulk crystal, with 3 trilayers. The lowest is held at the bulk's places. It keeps the lattice constants of r²SCAN+rVV10, and was relaxed again in each layer's own cell.", "caveat": "This slab's lowest state is magnetic in r²SCAN+rVV10, and more weakly so in RPBE, which wasn't checked against a measurement. The values here are with no spin."}, "molecule": {"formula": "C₆H₇N", "smiles": "Nc1ccccc1", "R": "phenyl"}, "equation": "R–NH₂ → RNH₂*", "notation": "* marks what is on the face, and a negative energy is downhill from the clean face and the gas. A tilt is from the face's normal, and the thickness runs from the clean face's highest atom to each molecule's highest, both other than H, and is averaged over the cell's molecules. The change of work function is that of the vacuum level over the face, against that under the slab.", "layers": [{"molecules_per_nm²": 5.1, "area_per_molecule_Å²": 19.6, "molecules_in_the_cell": 2, "k_points": "7×7", "energy_of_the_equation_per_molecule_eV": {"rev-vdW-DF2": -1.46, "r²SCAN+rVV10": -1.59, "optB88-vdW": -1.65, "BEEF-vdW": -0.81}, "energy_per_area_in_rev-vdW-DF2_eV_per_nm²": -7.4, "change_of_work_function_eV": {"rev-vdW-DF2": -2.19, "r²SCAN+rVV10": -2.11, "optB88-vdW": -2.18, "BEEF-vdW": -2.13}, "work_function_of_the_clean_slab_eV": {"rev-vdW-DF2": 5.68, "r²SCAN+rVV10": 5.61, "optB88-vdW": 5.75, "BEEF-vdW": 5.78}, "tilt_of_each_tail_degrees": [21, 20], "thickness_Å": 4.9, "each_molecule's_bonds_to_the_face_Å": ["N–Ru 2.25", "N–Ru 2.25"], "packings_relaxed_with_the_potential": 230, "DFT's_other_packings_above_it_eV_per_molecule": [0.0, 0.02, 0.08], "doubts": ["Some of these results are doubtful; see the notes after them."], "notes_on_the_results": {"doubts": ["A run with spin in rev-vdW-DF2, on the relaxations' k-points, kept 1.2 μB a cell, which the values leave out."]}}, {"molecules_per_nm²": 3.4, "area_per_molecule_Å²": 29.4, "molecules_in_the_cell": 2, "k_points": "5×6", "energy_of_the_equation_per_molecule_eV": {"rev-vdW-DF2": -2.06, "r²SCAN+rVV10": -2.2, "optB88-vdW": -2.26, "BEEF-vdW": -1.51}, "energy_per_area_in_rev-vdW-DF2_eV_per_nm²": -7.0, "change_of_work_function_eV": {"rev-vdW-DF2": -1.77, "r²SCAN+rVV10": -1.71, "optB88-vdW": -1.77, "BEEF-vdW": -1.72}, "work_function_of_the_clean_slab_eV": {"rev-vdW-DF2": 5.68, "r²SCAN+rVV10": 5.62, "optB88-vdW": 5.76, "BEEF-vdW": 5.79}, "tilt_of_each_tail_degrees": [37, 53], "thickness_Å": 3.8, "each_molecule's_bonds_to_the_face_Å": ["N–Ru 2.22", "N–Ru 2.17"], "packings_relaxed_with_the_potential": 240, "DFT's_other_packings_above_it_eV_per_molecule": [0.03, 0.08], "doubts": ["Some of these results are doubtful; see the notes after them."], "notes_on_the_results": {"doubts": ["A run with spin in rev-vdW-DF2, on the relaxations' k-points, kept 1.8 μB a cell, which the values leave out."]}}, {"molecules_per_nm²": 2.55, "area_per_molecule_Å²": 39.2, "molecules_in_the_cell": 1, "k_points": "7×7", "energy_of_the_equation_per_molecule_eV": {"rev-vdW-DF2": -2.3, "r²SCAN+rVV10": -2.43, "optB88-vdW": -2.49, "BEEF-vdW": -1.73}, "energy_per_area_in_rev-vdW-DF2_eV_per_nm²": -5.9, "change_of_work_function_eV": {"rev-vdW-DF2": -1.45, "r²SCAN+rVV10": -1.39, "optB88-vdW": -1.45, "BEEF-vdW": -1.41}, "work_function_of_the_clean_slab_eV": {"rev-vdW-DF2": 5.68, "r²SCAN+rVV10": 5.61, "optB88-vdW": 5.75, "BEEF-vdW": 5.78}, "tilt_of_each_tail_degrees": [58], "thickness_Å": 3.1, "each_molecule's_bonds_to_the_face_Å": ["N–Ru 2.17"], "packings_relaxed_with_the_potential": 215, "DFT's_other_packings_above_it_eV_per_molecule": [0.01, 0.03], "doubts": ["Some of these results are doubtful; see the notes after them."], "notes_on_the_results": {"doubts": ["A run with spin in rev-vdW-DF2, on the relaxations' k-points, kept 1.3 μB a cell, which the values leave out."]}}], "between_the_densities": {"molecules_per_nm²_with_the_lowest_energy_per_molecule": {"rev-vdW-DF2": 2.55, "r²SCAN+rVV10": 2.55, "optB88-vdW": 2.55, "BEEF-vdW": 2.55}, "one_density_is_within_0.05_eV_of_the_lowest_in_every_method": true, "energy_of_each_added_molecule_eV": {"from 2.55 to 3.40 per nm²": {"rev-vdW-DF2": -1.4, "r²SCAN+rVV10": -1.5, "optB88-vdW": -1.6, "BEEF-vdW": -0.8}, "from 3.40 to 5.10 per nm²": {"rev-vdW-DF2": -0.2, "r²SCAN+rVV10": -0.4, "optB88-vdW": -0.4, "BEEF-vdW": 0.6}}, "note": "An added molecule's energy is a small difference between two layers, which magnifies their errors several times."}, "structure_of_one_layer": {"molecules_per_nm²": 5.1, "cell_Å": [[5.139, -3.485, 0.0], [3.544, 5.227, 0.0], [0.0, 0.0, 36.0]], "atoms_Å": ["O 2.57 -1.74 1.00 held", "Ru 4.34 0.87 2.23 held", "Ru 3.85 -2.61 2.23 held", "O 6.32 1.02 2.23 held", "O 4.94 -1.02 2.23 held", "O 2.57 -1.74 3.46 held", "O 4.34 0.87 4.14", "Ru 2.57 -1.74 5.40", "Ru 3.06 1.74 5.36", "O 4.54 -1.60 5.39", "O 4.14 3.34 5.39", "O 4.34 0.88 6.60", "O 5.14 -3.51 7.37", "Ru 4.35 0.86 8.52", "Ru 1.32 -0.90 8.63", "O 3.76 2.73 8.58", "O 2.38 0.73 8.58", "O 5.11 -3.55 9.75", "O 0.00 -0.00 1.00 held", "Ru 1.77 2.61 2.23 held", "Ru 1.28 -0.87 2.23 held", "O 3.75 2.76 2.23 held", "O 2.37 0.73 2.23 held", "O 0.00 -0.00 3.46 held", "O 6.91 -0.87 4.14", "Ru 5.14 -3.49 5.42", "Ru 5.63 -0.00 5.36", "O 1.97 0.14 5.39", "O 6.72 1.60 5.39", "O 6.91 -0.87 6.60", "O 2.58 -1.75 7.33", "Ru 6.92 -0.88 8.53", "Ru 3.84 -2.61 8.63", "O 6.31 1.00 8.60", "O 4.96 -1.03 8.56", "O 2.63 -1.68 9.88", "N 2.22 2.72 10.73", "C 1.62 2.49 12.03", "C 1.93 3.39 13.04", "C 1.51 3.17 14.35", "C 0.75 2.04 14.64", "C 0.39 1.17 13.62", "C 0.83 1.38 12.30", "H 2.65 3.67 10.70", "H 3.02 2.08 10.64", "H 2.55 4.26 12.79", "H 1.79 3.87 15.14", "H 0.41 1.86 15.67", "H -0.22 0.30 13.86", "H 0.56 0.68 11.49", "N 4.38 0.38 10.72", "C 4.36 1.01 12.04", "C 3.64 0.36 13.04", "C 3.68 0.83 14.35", "C 4.44 1.96 14.66", "C 5.12 2.63 13.65", "C 5.09 2.16 12.33", "H 5.28 -0.11 10.63", "H 3.66 -0.38 10.68", "H 3.07 -0.53 12.78", "H 3.13 0.30 15.13", "H 4.48 2.33 15.69", "H 5.69 3.52 13.90", "H 5.64 2.68 11.52"]}, "run_times": ["rev-vdW-DF2 relaxation of a molecule in VASP, with the learned potential PET-MAD-S choosing the steps (14 atoms): 173 s on 32 vCPUs (AMD EPYC).", "single points of a molecule in VASP, in rev-vdW-DF2, optB88-vdW, BEEF-vdW (14 atoms): 214 s on 32 vCPUs (AMD EPYC).", "single points of a molecule in VASP, in r²SCAN+rVV10 (14 atoms): 139 s on 32 vCPUs (AMD EPYC).", "search over packings with the learned potential PET-MAD-S and D3, 12 runs (56 to 82 atoms): 271 to 544 s each on 32 vCPUs (AMD EPYC, Intel Xeon).", "rev-vdW-DF2 relaxation in VASP, with the learned potential PET-MAD-S choosing the steps, 10 runs (54 to 82 atoms): 1,390 to 6,029 s each on 32 vCPUs (AMD EPYC, Intel Xeon).", "rev-vdW-DF2 relaxation in VASP, with the learned potential PET-MAD-S choosing the steps, 7 runs (36 to 50 atoms): 1,250 to 4,411 s each on 16 vCPUs (AMD EPYC, Intel Xeon).", "single points in VASP, in rev-vdW-DF2, optB88-vdW, BEEF-vdW, 6 runs (54 to 82 atoms): 2,111 to 4,721 s each on 32 vCPUs (AMD EPYC, Intel Xeon).", "single points in VASP, in rev-vdW-DF2, optB88-vdW, BEEF-vdW, 4 runs (36 to 50 atoms): 2,293 to 3,758 s each on 16 vCPUs (AMD EPYC, Intel Xeon).", "single points in VASP, in r²SCAN+rVV10, 5 runs (36 to 82 atoms): 2,671 to 6,247 s each on 32 vCPUs (AMD EPYC, Intel Xeon).", "single points in VASP, in rev-vdW-DF2, with spin, 2 runs (64 to 82 atoms): 1,075 to 1,634 s each on 32 vCPUs (AMD EPYC).", "search over packings with the learned potential PET-MAD-S and D3, 6 runs (46 to 50 atoms): 177 to 318 s each on 16 vCPUs (AMD EPYC, Intel Xeon).", "single points in VASP, in rev-vdW-DF2, with spin (50 atoms): 1,368 s on 16 vCPUs (AMD EPYC)."]}